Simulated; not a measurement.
{"reaction": "Ru(cymene) + CH4 → RuH(cymene)(CH3)", "what": "Oxidative addition in the gas: the metal inserts into the C–H bond of CH4.", "abbreviations": {"cymene": "p-cymene, C10H14"}, "about": "One reaction of two uncharged molecules in the gas. The first is a precursor for atomic layer or chemical vapour deposition, a fragment of one or the product of its earlier exchanges, and the other a co-reactant, etchant, by-product or radical that it may meet. Such reactions run where doses overlap, and are only analogues of those on a surface. The reaction was listed by rule, so the same pair may react faster in another way, and its molecules may never have been made. Each is taken as a monomer, though some, such as BH3 and many of Al's, dimerise. Formulas show which atoms are joined, and no multiple bonds.", "method": {"program": "PySCF 2.15.1, in Gaussian basis sets with density fitting. Elements beyond Kr have scalar-relativistic core potentials, and lighter ones no relativity.", "search": "The learned potential OrbMol-v2 searched each molecule's shapes, conformers and spins. It sought the path from random guesses with the bonds half made, and by drawing the free molecules together, and followed each saddle down on both sides. Isomers of one complex are taken to interconvert freely.", "structures": "The lowest few forms of each molecule and the lowest path's saddles were relaxed in ωB97X-D3(BJ), in def2-TZVP with def2-SVP on C and H. So were that path's intermediates, and the reactants' complex and the deepest one where the potential binds them by over 34 kJ/mol, in one whole spin. That functional also gave the harmonic vibrations (by finite differences), the dipoles, the Mayer bond orders and the Hirshfeld charges, whose free atoms are spherical, spin-restricted Hartree–Fock ones. A structure that is marked as repeated is ωB97X-V's instead, as are its vibrations.", "energies": "Single points on those structures in def2-TZVPD, with no counterpoise correction. ωB97M-V is the main method, and each molecule has the spin that is lowest in it. Open shells are unrestricted, and so is a singlet saddle, pair's complex or molecule with a partly filled d shell, where ωB97X-D3(BJ) finds that lower. Those states were tested for stability only in that functional, from which the others start. The d⁰ molecules of Cr, Ru and Os were tested too, unless a doubt says otherwise, but are taken as open shells only where all four functionals prefer that by 8 kJ/mol or more, since exact exchange favours it. Other singlet molecules are restricted and untested. r²SCAN has no exact exchange, and usually puts barriers too low. Spin–orbit coupling is left out, but for the levels of free O, OH and halogen atoms, which are from separate first-order PBE0 runs in our DFT code.", "thermal_terms": "Ideal gases at 1 bar, of rigid rotors with unscaled harmonic vibrations, each in one conformer. The entropy of modes under about 100 cm⁻¹ is damped by Grimme's formula. All the methods share these terms."}, "known_errors": ["Against measurements on small molecules, ωB97M-V missed three of our five marks. Its reaction enthalpies are off by 7 kJ/mol on average (8%) in 27 cases with no transition metal, which passed, and by 20 (24%) in 14 with one, which missed. Its 16 rates of abstraction are off threefold on average, which passed. Its 12 other rates are off twentyfold, and their changes between like cases by 106%, which missed. The worst are its only two of transition metals: Ti(NMe2)4 with NH3 is ten million times too slow, for no known reason, and Fe(CO)4 with H2, which changes spin, 20,000 times too fast. Its 20 activation energies are off by 7 kJ/mol (42%), which missed. In that order CCSD(T), which lacks that Ti case, is off by 6%, 16%, elevenfold, eightfold and 21%. Four more cases have no calculated rate. Nearly all the rates are of silanes and germanes, and none is of Mo, W, Ru, Rh or Ir, nor of an exchange between centres, a silylation, an addition to an oxo or a transfer of O.", "In 47 random cases with a rate, most of them small, a separate search from other random starts gave one over ten times higher in 1 (2%), by 300,000 times, and over ten times lower in 2.", "DFT refines only the potential's lowest saddle for a stage, unless that fails. "], "molecules": {"Ru(cymene)": {"repeated": "So it was repeated in ωB97X-V, which gave any structure and vibrations here. ", "spin": "triplet", "other_spins_over_it_kJ_mol": {"singlet, as one determinant that mixes spins (⟨S²⟩ is 1.01 in ωB97M-V), so the pure spin's gap can be twice this": {"ωB97M-V": 33.0, "PW6B95-D3(BJ)": 28.9, "PBE0-D3(BJ)": 31.7, "r²SCAN-D4": 36.2}}, "charges_e": ["Ru +0.19"], "dipole_D": 0.45, "symmetry_number": 1}, "CH4": {"spin": "singlet", "reacting_bonds": ["C–H 1.10 Å, order 1.00"], "dipole_D": 0.0, "symmetry_number": 12}, "RuH(cymene)(CH3)": {"spin": "singlet", "reacting_bonds": ["Ru–C 2.06 Å, order 0.98", "Ru–H 1.61 Å, order 0.90"], "charges_e": ["Ru +0.32"], "dipole_D": 3.32, "symmetry_number": 1}}, "the_parted_bond_in_the_product": "C–H 2.39 Å, order 0.05", "reaction_enthalpy_at_298_K_kJ_mol": {"ωB97M-V": -81.7, "PW6B95-D3(BJ)": -76.8, "PBE0-D3(BJ)": -84.3, "r²SCAN-D4": -109.9, "range": "33.1 kJ/mol, 38% of their mean size", "signs": "agree"}, "of_which_zero_point_kJ_mol": 3.0, "reaction_entropy_at_298_K_J_mol_K": -156.3, "ωB97M-V_reaction_free_energy_at_1_bar_kJ_mol": {"100 °C": -23.1, "200 °C": -7.2, "300 °C": 8.5, "400 °C": 23.9}, "paths": [{"whole_spin": "singlet", "tries": 312, "path": "None was found, which doesn't show that the reaction is slow."}, {"whole_spin": "triplet", "tries": 240, "path": "None was found, which doesn't show that the reaction is slow."}], "run_times": ["search over shapes, conformers and spins, with the learned potential OrbMol-v2, 2 runs (25 to 30 atoms): 196 to 205 s each on 16 vCPUs (AMD EPYC).", "ωB97X-D3(BJ) relaxations and vibrations, and single points in four functionals, in PySCF (25 atoms): 4,987 s on 16 vCPUs (AMD EPYC).", "search over shapes, conformers and spins, with the learned potential OrbMol-v2 (5 atoms): 9 s on 4 vCPUs (Intel Xeon).", "ωB97X-D3(BJ) relaxations and vibrations, and single points in four functionals, in PySCF (5 atoms): 15 s on 4 vCPUs (AMD EPYC).", "ωB97X-D3(BJ) relaxations and vibrations, and single points in four functionals, in PySCF (30 atoms): 8,613 s on 8 vCPUs (Intel Xeon).", "search for a reaction's path, with the learned potential OrbMol-v2, 4 runs (30 atoms): 956 to 3,200 s each on 16 vCPUs (AMD EPYC, Intel Xeon).", "ωB97X-V relaxations and vibrations, and single points in four functionals, in PySCF (25 atoms): 3,333 s on 32 vCPUs (Intel Xeon)."]}